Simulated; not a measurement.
{"film": "amorphous In–Mg–Zn oxide (In:Mg:Zn = 3:1:2)", "defect": "one H in an oxygen vacancy", "series": "Single H atoms in oxygen vacancies in amorphous In–Mg–Zn oxide (In:Mg:Zn = 3:1:2), from site to site", "method": "Plane-wave PAW DFT in our DFT code, at the one k-point (¼, ¼, ¼) and at the film's own fixed lattice. r²SCAN found the structures, with the middle of a smooth cutoff at 330 eV in the searches and then at 540 eV. HSE06, DD-PBE0 and HISS are single points at those structures, at 510 eV. DD-PBE0 has 1/ε∞ = 0.265 of exact exchange, by the film's calculated ε∞, and HISS is a double range-separated hybrid. An even number of electrons was relaxed without spin, and then tested for a lower magnetic state in r²SCAN, but in the hybrids only at saddles with a narrow gap. \"HSE06, relaxed\" is no single point, but has each structure converged again in HSE06. At each charge DFT relaxed starting structures about the site, and for a full shell that stayed there a learned potential proposed more. The lowest form at the site was taken, which needn't be the lowest in the cell. Where hops were searched, it then settled, step by step, into any lower minimum that it reaches with its electrons kept, either over less than 0.2 eV or, if that minimum is no hop away, by a way no higher than its lowest hop. Values are for the settled form unless they say otherwise. Only forms with the H on metal were searched, and a hydroxyl beside trapped electrons may lie lower, as one did by 1.1 eV in r²SCAN in a cell of amorphous SnO₂. Further electrons count as the defect's if a metal within 4.2 Å of the H has a good share of them, so their trap may be a new bond beside it. Some starts at −1 moved metals, an O or the H by 1 to 3 Å to make room for one, and how fast such a form arises is unknown. The learned potential followed up only the first round of those starts, and only where that gave a new or lower form. A hop moves an O or H by over 1.5 Å to another site, or changes what an H is bonded to. It keeps any trapped electrons at every minimum and saddle on its way, and in r²SCAN has a barrier back of at least 0.15 eV. Its barrier is r²SCAN's highest saddle over the start, with no zero-point energy or correction for images. Where it has several, those within 0.1 eV of that one were tested too, and some lower ones, as where its prefactor is large. Its rate adds the waiting time over any of them that lengthens the wait by a quarter or more in some method. An untested one may still be the slowest. A rate is along that one way, and counts no time in any minimum but the start. A hop's end may fall further. A single hop may be undone, so these aren't the activation energies of diffusion. Climbing-image nudged elastic bands (NEBs) ran towards the likeliest neighbouring minima. A saddle was sought at each hump, and any that converged was relaxed down both sides, until saddles, or NEBs with no hump, joined the two ends, or a few rounds had run. The lowest hops found are given, with each sort of end in turn. Rates are from harmonic transition-state theory with quantum modes and no thermal expansion, times Skodje and Truhlar's tunnelling factor for a parabolic barrier. A prefactor is one saddle's rate divided by exp(−barrier/kT), so it includes the zero-point energy, which the barrier leaves out. Every method's rate has r²SCAN's prefactor, in which any other mode within 15 cm⁻¹ of zero counts as 15. The modes are the whole cell's, at the lower cutoff. Structures and charges are r²SCAN's. A metal counts as bonded to O and to H within 2.65 and 2.45 Å for In, 2.65 and 2.45 Å for Mg and 2.5 and 2.25 Å for Zn. A bond to O is broken or made if it passes that by 0.15 Å on both sides. Coordinates are in Å from the O, the vacant site, the H or the middle of two H.", "film's_making": "The film is modelled by 6 cubic and periodic cells of 162 atoms, with no surface and no hydrogen of their own. They're fully oxidised (In at +3, Mg at +2, Zn at +2), so no cation dopes them, and they have no carriers. A learned potential cooled each from a melt, at 30 K/ps from 1,900 to 700 K, at no pressure. Its cations began mixed at random, and cells so small can't show whether they would separate. 1 more of this film's cells was dropped for beginning to crystallise. r²SCAN relaxed the cells to zero pressure, though a cube keeps a shear stress, mostly of 1 to 2 GPa, and aged them: it put a vacancy (neutral, and +2) or a proton at each O, or a hydride beside each metal atom, relaxed, undid that and relaxed again, and kept forms that were over 0.04 eV lower with no O–O or metal–metal bond. A wider search can still find lower ones. A sputtered or ALD film isn't made so, and its structure may differ.", "known_errors": "A random sample of defects was repeated, across some tens of amorphous oxides of In or Sn with various other cations. At the same structures, 55 r²SCAN barriers differed in VASP by 0.04 eV (root mean square; 5% of their mean). Against the RPA at the same structures, 227 barriers differed by 14% of their mean in r²SCAN, 8% in HSE06, 7% in DD-PBE0 and 18% in HISS (root mean squares). On average r²SCAN's were 7% lower, and HISS's 7% higher. The following tests are of the same methods in amorphous In–Ga–Zn oxides, and not in this film. At 34 sites r²SCAN's search was repeated with twice the effort and another seed. Of their 50 lowest barriers, 37 stayed within 0.05 eV. The rest moved by a median of 24%, and three several-fold, mostly as the defect began in another form. At the full cutoff and with opposite finite differences, 12 hops' r²SCAN prefactors moved by 0.08 of a decade (root mean square; 20%), but the harmonic approximation itself wasn't tested. Converged again in cells eight times as large, in r²SCAN at the lower cutoff, 61 barriers moved by 0.10 eV (root mean square; 12% of their mean), and most where the defect rearranges the film widely. Nine more had saddles whose filled level lay over r²SCAN's conduction edge or within 0.3 eV of it, and at least four of those ionised. Even with their electrons kept at the defect, the nine fell by 25% on average (17% in HSE06 at those structures), and two by over 75%.", "lab_check": "Nothing that this method gives for defects in this film has been checked against measurements. Against six measured amorphous oxides with Sn or Mg, HSE06's gaps were on average 31% too narrow, and HISS's and DD-PBE0's 12 and 15% off (root mean squares). What follows is of the same method in oxides of In, Ga and Zn alone. We found no measured barrier or rate that is known to be this defect's, so these values are unchecked. Models of films' anneals and transistors' drift that were built on like calculations have missed their tests against measurements.", "cell": {"atoms": "In36 Mg12 Zn24 O90", "side_Å": 12.73, "film's_density_g/cm³": 5.93}, "site": "cell 3, site 73 (In3Zn), an O that was chosen at random, apart from its cell's others", "charges": [{"charge": "+1", "start": {"vacant_O_site_in_the_perfect_film": {"its_metals_(and_how_many_O_each_has)": "Zn at 1.93 Å (4 O), In at 2.18 Å (6 O), In at 2.29 Å (6 O), In at 2.30 Å (6 O)", "Bader_charge_e": -1.29, "electron's_potential_energy_over_the_mean_at_O_eV": -0.39}, "hydrogen_is": "H on metal", "hydrogen": [{"nearest_O_Å": 2.871, "its_metals": "Zn at 1.66 Å (3 O), In at 2.32 Å (5 O)", "Bader_charge_e": -0.49}]}, "search": "48 relaxations at neighbouring places, 36 NEBs and 49 saddles", "hops": [{"hop": "from H on metal to a hydroxyl", "saddles_on_the_way": 2, "H_moves_Å": [2.3], "film's_change": {"furthest_move": "O by 0.87 Å", "move_over_0.5_Å": "2 O and 2 Zn", "bonds_broken": "1 Mg–O and 1 Zn–O", "bonds_made": "1 Zn–O"}, "saddle": {"its_unstable_mode_moves_most": "H", "hydrogen": [{"nearest_O_Å": 1.432, "next_O_Å": 2.85, "between_those_O_Å": 2.75, "nearest_O's_metals": "Mg at 2.05 Å (4 O), Zn at 2.16 Å (4 O), In at 2.26 Å (5 O), In at 2.33 Å (5 O)", "its_metals": "Zn at 1.91 Å (3 O), Zn at 2.04 Å (3 O)", "Bader_charge_e": -0.02}], "atoms_within_3.5_Å_of_the_moving_H_xyz": "H 0.00 0.00 0.00; O 0.31 -1.40 0.09; Zn 1.08 1.27 0.94; Zn -1.43 1.45 -0.07; Zn 0.32 -1.07 2.23; In -0.26 -1.60 -2.16; O 1.71 -0.68 -2.17; O 1.58 0.32 2.53; O -1.43 -0.31 2.69; Mg -1.11 -2.80 0.58; O -3.03 0.17 -0.62; In 2.41 -1.92 -0.56; O 2.94 1.34 -0.07; In 2.10 1.50 -2.00; O -2.49 1.74 1.55; O -1.83 -2.61 -1.26; Mg -3.10 -0.15 1.56", "imaginary_wavenumber_cm⁻¹": 1330}, "end": {"hydrogen_is": "a hydroxyl", "hydrogen": [{"nearest_O_Å": 0.987, "next_O_Å": 2.63, "between_those_O_Å": 2.79, "nearest_O's_metals": "Mg at 2.03 Å (4 O), Zn at 2.21 Å (4 O), In at 2.32 Å (5 O), In at 2.54 Å (5 O)", "Bader_charge_e": 0.5}], "trapped_electrons": {"of_the_highest_filled_level": "Zn with 3 O has 16% (and gains 0.56 e), Zn with 3 O has 11% (and gains 0.32 e)", "closest_of_those_metals": "Zn–Zn at 2.76 Å, against 3.68 in the perfect film"}}, "end_over_the_start_eV": {"r²SCAN": 0.6, "HSE06": 0.52, "DD-PBE0": 0.55, "HISS": 0.73, "HSE06, relaxed": 0.51}, "barrier_eV": {"r²SCAN": 1.25, "HSE06": 1.32, "DD-PBE0": 1.35, "HISS": 1.58, "HSE06, relaxed": 1.31}, "barrier's_range_across_methods": {"eV": 0.33, "percent_of_their_mean": 24}, "zero-point_change_eV": -0.05, "rates": {"100 °C": {"prefactor_THz": 94.0, "log10_of_the_rate_per_second": {"r²SCAN": -3.0, "HSE06": -3.9, "DD-PBE0": -4.3, "HISS": -7.4, "HSE06, relaxed": -3.8}, "range_in_decades": 4.4, "H's_rate_over_D's": 3.9}, "250 °C": {"prefactor_THz": 31.0, "log10_of_the_rate_per_second": {"r²SCAN": 1.4, "HSE06": 0.7, "DD-PBE0": 0.5, "HISS": -1.7, "HSE06, relaxed": 0.8}, "range_in_decades": 3.1, "H's_rate_over_D's": 2.1}, "400 °C": {"prefactor_THz": 21.0, "log10_of_the_rate_per_second": {"r²SCAN": 3.9, "HSE06": 3.4, "DD-PBE0": 3.2, "HISS": 1.5, "HSE06, relaxed": 3.5}, "range_in_decades": 2.4, "H's_rate_over_D's": 1.7}}}, {"hop": "from H on metal to a hydroxyl", "saddles_on_the_way": 2, "H_moves_Å": [2.2], "film's_change": {"furthest_move": "O by 0.85 Å", "move_over_0.5_Å": "2 O and 2 Zn", "bonds_broken": "1 Mg–O and 2 Zn–O", "bonds_made": "1 Zn–O"}, "saddle": {"its_unstable_mode_moves_most": "H", "hydrogen": [{"nearest_O_Å": 1.462, "its_metals": "Zn at 1.67 Å (3 O)", "Bader_charge_e": -0.07}], "atoms_within_3.5_Å_of_the_moving_H_xyz": "H 0.00 0.00 0.00; O -1.32 -0.38 0.50; Zn 0.34 1.40 0.84; In 0.86 1.05 -2.24; In 1.57 -2.05 -0.89; In -2.62 0.59 -0.85; O -0.50 1.33 2.57; Mg -1.19 -0.58 2.65; O 1.07 -1.08 -2.64; O -1.23 1.11 -2.59; O -0.05 -3.10 -0.10; In -1.96 -2.41 0.39; O 2.20 -2.12 1.27; O 0.10 3.32 0.86", "imaginary_wavenumber_cm⁻¹": 1278}, "end": {"hydrogen_is": "a hydroxyl", "hydrogen": [{"nearest_O_Å": 0.98, "next_O_Å": 2.75, "between_those_O_Å": 3.06, "nearest_O's_metals": "Mg at 2.16 Å (5 O), In at 2.18 Å (6 O), In at 2.18 Å (6 O)", "Bader_charge_e": 0.51}], "trapped_electrons": {"of_the_highest_filled_level": "Zn with 2 O has 22% (and gains 0.72 e), In with 5 O has 9% (and gains 0.30 e)", "closest_of_those_metals": "Zn–In at 3.07 Å, against 3.28 in the perfect film"}}, "end_over_the_start_eV": {"r²SCAN": 0.63, "HSE06": 0.58, "DD-PBE0": 0.6, "HISS": 0.76, "HSE06, relaxed": 0.58}, "barrier_eV": {"r²SCAN": 1.44, "HSE06": 1.55, "DD-PBE0": 1.58, "HISS": 1.79, "HSE06, relaxed": 1.55}, "barrier's_range_across_methods": {"eV": 0.34, "percent_of_their_mean": 22}, "zero-point_change_eV": -0.02, "rates": {"100 °C": {"prefactor_THz": 19.0, "log10_of_the_rate_per_second": {"r²SCAN": -6.2, "HSE06": -7.7, "DD-PBE0": -8.1, "HISS": -10.8, "HSE06, relaxed": -7.6}, "range_in_decades": 4.7, "H's_rate_over_D's": 3.1}, "250 °C": {"prefactor_THz": 8.3, "log10_of_the_rate_per_second": {"r²SCAN": -1.0, "HSE06": -2.0, "DD-PBE0": -2.3, "HISS": -4.3, "HSE06, relaxed": -2.0}, "range_in_decades": 3.3, "H's_rate_over_D's": 1.9}, "400 °C": {"prefactor_THz": 6.5, "log10_of_the_rate_per_second": {"r²SCAN": 2.0, "HSE06": 1.2, "DD-PBE0": 1.0, "HISS": -0.6, "HSE06, relaxed": 1.2}, "range_in_decades": 2.6, "H's_rate_over_D's": 1.6}}}, {"hop": "H moves among the metals", "saddles_on_the_way": 2, "at_the_highest": "a rearrangement on the way", "H_moves_Å": [3.44], "film's_change": {"furthest_move": "O by 0.99 Å", "move_over_0.5_Å": "1 O and 1 Zn", "bonds_broken": "1 In–O", "bonds_made": "1 Mg–O"}, "saddle": {"its_unstable_mode_moves_most": "Zn", "hydrogen": [{"nearest_O_Å": 2.237, "its_metals": "Zn at 1.71 Å (3 O), In at 1.81 Å (5 O)", "Bader_charge_e": -0.41}], "moving_O's_metals": "Zn at 1.88 Å (5 O), Mg at 1.93 Å (4 O), In at 2.02 Å (5 O)", "atoms_within_3.5_Å_of_the_moving_O_xyz": "O 0.00 0.00 0.00; Zn -0.05 -1.76 -0.66; Mg -1.69 0.89 0.25; In 1.36 1.47 0.22; Zn 0.42 -1.22 2.33; O -0.66 2.50 0.80; O 0.94 -2.48 0.97; O -2.01 -2.00 -0.35; O -0.31 0.39 2.95; O 3.07 0.03 -0.12; O 1.29 0.42 -2.78; O 1.72 -2.09 -1.63; O -2.60 1.05 -1.55; O -3.12 0.11 1.32", "imaginary_wavenumber_cm⁻¹": 88}, "end": {"hydrogen_is": "H on metal", "hydrogen": [{"nearest_O_Å": 2.227, "its_metals": "Zn at 1.69 Å (3 O), In at 1.83 Å (5 O)", "Bader_charge_e": -0.41}]}, "end_over_the_start_eV": {"r²SCAN": 2.19, "HSE06": 2.15, "DD-PBE0": 2.15, "HISS": 2.18}, "barrier_eV": {"r²SCAN": 2.38, "HSE06": 2.35, "DD-PBE0": 2.35, "HISS": 2.36, "HSE06, relaxed": 2.33}, "barrier's_range_across_methods": {"eV": 0.05, "percent_of_their_mean": 2}, "zero-point_change_eV": 0.08, "rates": {"100 °C": {"prefactor_THz": 0.4, "log10_of_the_rate_per_second": {"r²SCAN": -20.6, "HSE06": -20.2, "DD-PBE0": -20.2, "HISS": -20.3, "HSE06, relaxed": -19.9}, "range_in_decades": 0.7, "H's_rate_over_D's": 0.7}, "250 °C": {"prefactor_THz": 0.73, "log10_of_the_rate_per_second": {"r²SCAN": -11.1, "HSE06": -10.8, "DD-PBE0": -10.8, "HISS": -10.9, "HSE06, relaxed": -10.6}, "range_in_decades": 0.5, "H's_rate_over_D's": 0.8}, "400 °C": {"prefactor_THz": 0.96, "log10_of_the_rate_per_second": {"r²SCAN": -5.8, "HSE06": -5.6, "DD-PBE0": -5.6, "HISS": -5.7, "HSE06, relaxed": -5.5}, "range_in_decades": 0.4, "H's_rate_over_D's": 0.9}}, "notes": ["At the end, relaxing in HSE06 led to another structure, with a move of 0.6 Å, so that has no value."]}]}], "note_on_the_runs": "A run of rough relaxations has up to four, with the time of all and the steps of the longest.", "run_times": ["rough r²SCAN relaxations of a search, in our DFT code, 16 runs (162 atoms): 382 to 1,057 s each on 4 vCPUs (AMD EPYC, Intel Xeon).", "rough r²SCAN bands, with their saddles and descents, in our DFT code, 36 runs (162 atoms): 481 to 5,584 s each on 4 vCPUs (AMD EPYC, Intel Xeon).", "r²SCAN saddle search and single point, in our DFT code, 3 runs (162 atoms): 304 to 323 s each on 8 vCPUs (Intel Xeon).", "single points in HSE06, DD-PBE0, HISS, with the search for lower states, in our DFT code, 6 runs (162 atoms): 40 to 56 s each on one H100.", "HSE06 saddle search and single point, in our DFT code, 3 runs (162 atoms): 29 to 33 s each on one H100.", "r²SCAN relaxation and single point, in our DFT code, 3 runs (162 atoms): 158 to 290 s each on 8 vCPUs (AMD EPYC, Intel Xeon).", "HSE06 relaxation and single point, in our DFT code, 3 runs (162 atoms): 25 to 33 s each on one H100.", "the whole cell's rough r²SCAN force constants, by finite differences, in our DFT code, 4 runs (162 atoms): 177 to 249 s each on one H100."]}